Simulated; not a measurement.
{"material": "Pnma LaCrO₃(100) on Fddd Ag₂SO₄(011)", "family": "junctions of semiconductors and insulators", "design": {"substrate": "Ag2SO4", "film": "LaCrO3", "fit": 1}, "method": "One abrupt interface between two stoichiometric slabs in vacuum, at 0 K, with the film strained to the substrate. Indices are on the axes of each space group's standard setting. Each crystal was relaxed beforehand in r²SCAN+rVV10 in VASP. The learned potential PET-MAD ranked its faces and endings, and with D3 chose the arrangement, and but for magnetic metals and some other magnets set the film's thinning and inner displacements and each slab's far face, which DFT holds as they are. r²SCAN+rVV10 in our DFT code (PAW, 480 eV, dipole correction) relaxed up to 6 Å on each side of the interface, and the same atoms of each slab alone, for up to three pairs of endings. The values are those of the pair with the highest work of separation less the cost of its two cuts, which is the potential's less what the bare slabs gain in DFT. Band edges are those of the unstrained bulk crystals in HSE06, plus any spin–orbit shift from r²SCAN in VASP, lined up by the atoms' potentials in each slab's middle, and followed to the interface along any field there.", "check_against_measurements": {"summary": "The valence offsets were compared with published measurements on 103 pairs, whatever face was measured, and the conduction offsets on 40, many of them derived from measured gaps. They were 0.91 and 0.93 eV off (root mean square). Half of the valence offsets were within 0.38 eV, but 19 missed by over 1 eV, and the worst by 3.9 eV. Sorted afterwards, those with a face that is said to be made neutral by a partly filled plane, or with a warning of a field, did no better than predicting no change, and those with a gap of over 6 eV were about 1.2 eV off. The work and the dipole are unchecked. About a fifth of the library was added after this comparison: most of its magnets, ordered alloys and semimetals, every crystal of over 24 atoms, and those with Pr, Nd or a noble gas.", "properties": {"valence offset": {"bar": "missed, with a mean error in a change of 0.92 eV, against a bar of 0.35 and 1.76 for predicting no change", "least_change_taken_as_resolved": "0.95 eV"}, "conduction offset": {"bar": "missed, with a mean error in a change of 0.70 eV, against a bar of 0.35 and 1.42 for predicting no change", "least_change_taken_as_resolved": "0.95 eV"}}}, "known_limit": "Our DFT code often warns that a k-mesh, which is shifted off Γ, lacks the crystal's symmetry. For 107 bulk crystals with that warning, the HSE06 gaps were within 0.1 eV of VASP's. Its effect on the slabs is untested.", "warnings": ["HSE06 can miss a magnet's gap by over 1 eV. It makes those of iron(III)'s and chromium(III)'s oxides too wide, and those of manganese(II)'s compounds too narrow.", "Nothing tests how far the two crystals would react in time, or whether this interface could be grown. Other faces, endings or oxygen contents can give very different values."], "caution": "Some of these results are doubtful; see the notes after them.", "substrate": {"formula": "Ag2SO4", "space_group": "Fddd", "lattice_lengths_A": [5.774, 10.155, 12.617], "face": "(011)", "cells_in_the_ending": 1, "outer_planes_before_relaxing": "Ag₂O₂, S₂O₄ at 1.4 Å, Ag₂O₂ at 2.8 Å", "on_the_relaxed_bare_face": "each element's outermost atom lies at a depth of 0.0 Å for O, 0.4 Å for Ag and 1.2 Å for S", "hse06_gap_eV": 3.16, "r2scan_rvv10_gap_without_spin_orbit_coupling_eV": 1.77, "spin_orbit_coupling_included": true, "bare_ionisation_energy_eV": 7.05, "bare_electron_affinity_eV": 3.88}, "film": {"formula": "LaCrO3", "space_group": "Pnma", "lattice_lengths_A": [5.47, 7.74, 5.513], "face": "(100)", "cells_in_the_ending": 1, "outer_planes_before_relaxing": "O₂, La₂Cr₂O₂ at 1.2 Å, O₄ at 2.6 Å (the cut goes through a plane of O₄, and leaves it partly filled, with O₂)", "on_the_relaxed_bare_face": "each element's outermost atom lies at a depth of 0.0 Å for O, 0.8 Å for La and 1.0 Å for Cr", "space_group_note": "The group is that without the spins. The cell was relaxed in a magnetic order of lower symmetry.", "note": "The lattice lengths are the unstrained crystal's, and the bare levels the strained film's.", "hse06_gap_eV": 4.41, "r2scan_rvv10_gap_without_spin_orbit_coupling_eV": 2.45, "spin_orbit_coupling_included": false, "bare_ionisation_energy_eV": 6.14, "bare_electron_affinity_eV": 1.73}, "fit": "1 cell of LaCrO₃(100) on 1 of Ag₂SO₄(011), with [001] along [100], in 46.8 Å² and 140 atoms; the film is strained by +4.7% and +4.6% in the plane and −3.2% along its normal", "values": {"valence_offset_eV": 1.18, "conduction_offset_eV": 2.42, "work_of_separation_J_per_m2": 1.36, "shortest_distance_across_A": 2.17, "interface_dipole_eV": 0.27, "alignment": "staggered (type II), with the lower conduction edge in Ag₂SO₄ and the higher valence edge in LaCrO₃"}, "standard_errors": {}, "definitions": {"valence_offset_eV": "The film's valence edge less the substrate's.", "conduction_offset_eV": "The film's conduction edge less the substrate's.", "work_of_separation_J_per_m2": "The energy to part the interface into two relaxed slabs, with the film still strained.", "shortest_distance_across_A": "The shortest distance between an atom of the substrate and one of the film.", "interface_dipole_eV": "How far joining raises the film's levels against the substrate's, from where a common vacuum level puts them."}, "search": ["the learned potential PET-MAD, with D3's dispersion, relaxed 30 placings of 2 pairs of endings, and has a work of separation of 1.23 J/m² for this one", "Ag₂SO₄ ends, before relaxing and in one cell of its face, in Ag₂O₂, S₂O₄ at 1.4 Å, Ag₂O₂ at 2.8 Å", "LaCrO₃ ends, before relaxing and in one cell of its face, in O₂, La₂Cr₂O₂ at 1.2 Å, O₄ at 2.6 Å (the cut goes through a plane of O₄, and leaves it partly filled, with O₂)", "the potential has no spin, and was given Ga in place of Cr"], "other_endings": ["in the same DFT with LaCrO₃ ending in O₂, La₂Cr₂O₂ at 1.5 Å, O₄ at 2.9 Å (the cut goes through a plane of O₄, and leaves it partly filled, with O₂), which ranks 0.28 J/m² behind: valence offset +0.55 eV, conduction offset +1.79 eV, dipole −0.27 eV and work of separation 1.13 J/m², with a bare ionisation energy of 6.22 eV for LaCrO₃ and O–Ag nearest across (its joined cell's furthest atom, of O, moved 1.00 Å; less sure, for states deep in a bare slab's gap)"], "bonding": "shortest distance across 2.17 Å (Cr–O, the film's atom first); contacts within 1.17 times their covalent radii and 0.7 Å of both atoms' shortest: Cr–O 4.3 per nm² at 2.17–2.27 Å, O–Ag 8.6 per nm² at 2.23–2.43 Å, La–O 4.3 per nm² at 2.71–2.85 Å, La–Ag 2.1 per nm² at 3.09 Å", "magnetism": ["bulk LaCrO₃ is antiferromagnetic, with 2.7 µB on Cr, which came lowest from 4 collinear starts in VASP's r²SCAN before it was relaxed, by 28 meV for each magnetic atom; longer and non-collinear orders weren't tried, and the real crystal's may differ", "in our DFT code's spheres, which differ from VASP's, its magnetic atoms nearest the interface have 2.3 µB on Cr, against 2.2 µB on Cr at the bare face; inside the slab they have 2.3 to 2.4 µB on Cr", "LaCrO₃'s cells are counted as magnetic ones, and its slab's moments needn't cancel", "LaCrO₃'s edges leave out spin–orbit coupling", "with spins started as in the bulk, the joined cell has 0.0 µB, and its parts 0.0"], "moments_of_the_structures_atoms_bohr_magnetons": [0.0, 0.0, 0.0, 0.0, 0.0, 0.0, 0.0, 0.0, 0.0, 0.0, 0.0, 0.0, 0.0, 0.0, 0.0, 0.0, -0.0, 0.0, 0.0, 0.0, -0.0, -0.0, 0.0, 0.0, 0.0, 0.0, 0.0, 0.0, 0.0, -0.0, 0.0, -0.0, -0.0, 0.0, -0.0, -0.0, 0.0, -0.0, -0.0, 0.0, 0.0, -0.0, -0.0, 0.0, -0.0, 0.0, 0.0, -0.0, -0.0, 0.0, -0.0, 0.0, 0.0, -0.0, -0.0, 0.0, -0.0, -0.0, -0.0, -0.0, 0.0, 0.0, 0.0, -0.0, 0.0, -0.0, 0.0, -0.0, -0.0, 0.0, -0.04, 0.04, 0.0, 0.0, 2.25, -2.26, -0.0, 0.0, -0.01, 0.01, 0.01, -0.01, -0.0, -0.0, -2.34, 2.34, 0.0, -0.0, 0.0, -0.0, -0.0, 0.0, 0.0, 0.0, 2.35, -2.35, -0.0, 0.0, 0.01, -0.01, -0.01, 0.01, -0.0, -0.0, -2.34, 2.34, 0.0, -0.0, -0.01, 0.01, 0.01, -0.01, 0.0, 0.0, 2.34, -2.34, -0.0, 0.0, 0.0, -0.0, 0.0, -0.0, -0.0, 0.0, -2.35, 2.36, -0.0, -0.0, 0.0, -0.0, 0.0, -0.0, -0.0, -0.0, 2.31, -2.28, -0.0, 0.0, -0.02, 0.02], "structure": {"cell_A": [[5.774, 0.0, 0.0], [0.0, 8.098, 0.0], [0.0, 0.0, 50.4]], "symbols": "Ag Ag O O O O S S O O O O Ag Ag Ag Ag O O O O S S O O O O Ag Ag Ag Ag O O O O S S O O O O Ag Ag Ag Ag O O O O S S O O O O Ag Ag Ag Ag O O O O S S O O O O Ag Ag O O La O Cr Cr O La O O O O La O Cr Cr O La O O O O La O Cr Cr O La O O O O La O Cr Cr O La O O O O La O Cr Cr O La O O O O La O Cr Cr O La O O O O La O Cr Cr O La O O", "substrate_atoms": 70, "positions_from_the_learned_potential_A": [[1.54, 1.27, 6.94], [5.65, 5.32, 6.93], [3.51, 0.46, 6.57], [3.68, 4.51, 6.57], [1.92, 5.9, 7.52], [5.27, 1.86, 7.51], [4.42, 0.64, 7.71], [2.78, 4.69, 7.71], [5.3, 7.56, 7.86], [1.9, 3.51, 7.87], [3.56, 4.87, 8.98], [3.64, 0.82, 8.98], [5.6, 3.49, 9.24], [1.59, 7.54, 9.24], [4.36, 6.72, 10.23], [2.85, 2.67, 10.23], [0.59, 5.38, 10.53], [0.85, 1.33, 10.53], [4.93, 2.67, 11.6], [2.29, 6.72, 11.6], [1.44, 5.5, 11.74], [5.77, 1.45, 11.74], [2.29, 4.29, 11.88], [4.93, 0.24, 11.88], [0.84, 1.58, 12.96], [0.6, 5.63, 12.96], [2.89, 0.3, 13.18], [4.33, 4.35, 13.18], [1.44, 3.47, 14.26], [5.77, 7.52, 14.26], [3.49, 2.19, 14.48], [3.73, 6.24, 14.48], [2.04, 7.58, 15.56], [5.17, 3.53, 15.56], [4.33, 2.32, 15.7], [2.89, 6.37, 15.7], [5.17, 1.11, 15.84], [2.04, 5.15, 15.84], [3.73, 6.49, 16.91], [3.49, 2.44, 16.91], [5.77, 5.21, 17.13], [1.44, 1.16, 17.13], [4.33, 0.29, 18.22], [2.89, 4.34, 18.22], [0.6, 7.11, 18.44], [0.84, 3.06, 18.44], [4.93, 4.4, 19.52], [2.29, 0.35, 19.52], [1.44, 7.23, 19.65], [5.77, 3.18, 19.65], [2.29, 6.02, 19.79], [4.93, 1.97, 19.79], [0.86, 3.31, 20.87], [0.59, 7.31, 20.88], [2.95, 2.1, 21.19], [4.18, 6.06, 21.16], [1.38, 5.38, 22.2], [0.06, 1.18, 22.0], [2.72, 3.76, 23.16], [4.41, 7.65, 22.98], [2.29, 0.66, 23.13], [4.9, 4.86, 23.17], [4.05, 3.81, 23.8], [3.22, 7.87, 23.86], [4.65, 2.48, 23.63], [2.59, 6.54, 24.11], [3.64, 0.32, 25.16], [3.93, 4.11, 25.26], [0.1, 6.53, 24.57], [0.98, 2.14, 24.47], [3.69, 7.99, 43.83], [3.69, 4.18, 43.83], [2.79, 2.04, 43.01], [0.09, 6.09, 42.85], [5.26, 4.19, 42.79], [5.25, 7.99, 42.78], [5.07, 2.03, 42.67], [2.6, 6.09, 42.83], [1.24, 0.28, 41.91], [1.24, 3.79, 41.91], [4.14, 7.76, 41.25], [4.14, 4.4, 41.25], [5.47, 2.04, 40.34], [2.08, 6.08, 40.25], [2.5, 4.08, 40.24], [2.5, 8.09, 40.24], [2.87, 2.04, 40.26], [5.41, 6.09, 40.07], [0.89, 0.3, 39.08], [0.89, 3.77, 39.07], [3.74, 7.82, 38.7], [3.75, 4.35, 38.7], [2.5, 2.04, 37.63], [0.03, 6.09, 37.59], [5.39, 4.06, 37.55], [5.39, 0.01, 37.55], [4.98, 2.04, 37.51], [2.5, 6.09, 37.47], [1.26, 0.3, 36.39], [1.26, 3.77, 36.39], [4.15, 7.82, 36.05], [4.14, 4.35, 36.06], [5.39, 2.04, 34.98], [2.09, 6.09, 34.94], [2.5, 4.06, 34.9], [2.5, 0.01, 34.9], [2.91, 2.04, 34.86], [5.39, 6.09, 34.82], [0.86, 0.3, 33.75], [0.86, 3.77, 33.74], [3.74, 7.82, 33.41], [3.75, 4.35, 33.41], [2.5, 2.04, 32.33], [0.03, 6.09, 32.29], [5.39, 4.06, 32.25], [5.39, 0.01, 32.25], [4.98, 2.04, 32.21], [2.5, 6.09, 32.17], [1.29, 0.3, 31.15], [1.32, 3.79, 31.16], [4.15, 7.82, 30.72], [4.17, 4.33, 30.72], [5.4, 2.05, 29.73], [2.13, 6.1, 29.65], [2.49, 4.08, 29.58], [2.5, 8.09, 29.59], [2.9, 2.01, 29.56], [5.36, 6.07, 29.45], [0.87, 0.29, 28.53], [0.82, 3.79, 28.59], [3.74, 7.79, 27.94], [3.64, 4.34, 27.98], [2.51, 2.04, 27.04], [5.71, 5.95, 27.05], [5.45, 3.98, 26.99], [5.39, 0.2, 27.06], [4.91, 2.08, 27.18], [2.34, 5.97, 26.69], [0.97, 0.16, 25.83], [1.24, 3.82, 25.95]], "relaxed_positions_A": [[1.54, 1.27, 6.94], [5.65, 5.32, 6.93], [3.51, 0.46, 6.57], [3.68, 4.51, 6.57], [1.92, 5.9, 7.52], [5.27, 1.86, 7.51], [4.42, 0.64, 7.71], [2.78, 4.69, 7.71], [5.3, 7.56, 7.86], [1.9, 3.51, 7.87], [3.56, 4.87, 8.98], [3.64, 0.82, 8.98], [5.6, 3.49, 9.24], [1.59, 7.54, 9.24], [4.36, 6.72, 10.23], [2.85, 2.67, 10.23], [0.59, 5.38, 10.53], [0.85, 1.33, 10.53], [4.93, 2.67, 11.6], [2.29, 6.72, 11.6], [1.44, 5.5, 11.74], [5.77, 1.45, 11.74], [2.29, 4.29, 11.88], [4.93, 0.24, 11.88], [0.84, 1.58, 12.96], [0.6, 5.63, 12.96], [2.89, 0.3, 13.18], [4.33, 4.35, 13.18], [1.44, 3.47, 14.26], [5.77, 7.52, 14.26], [3.49, 2.19, 14.48], [3.73, 6.24, 14.48], [2.04, 7.58, 15.56], [5.17, 3.53, 15.56], [4.33, 2.32, 15.7], [2.89, 6.37, 15.7], [5.17, 1.11, 15.84], [2.04, 5.15, 15.84], [3.73, 6.49, 16.91], [3.49, 2.44, 16.91], [5.77, 5.21, 17.13], [1.44, 1.16, 17.13], [4.33, 0.29, 18.22], [2.89, 4.34, 18.22], [0.6, 7.11, 18.44], [0.84, 3.06, 18.44], [4.93, 4.4, 19.52], [2.29, 0.35, 19.52], [1.44, 7.23, 19.65], [5.77, 3.18, 19.65], [2.29, 6.02, 19.79], [4.93, 1.97, 19.79], [0.86, 3.31, 20.86], [0.59, 7.3, 20.87], [2.98, 2.03, 21.27], [4.15, 6.07, 21.18], [1.37, 5.39, 22.24], [0.19, 1.16, 22.03], [2.71, 3.76, 23.1], [4.45, 7.62, 22.97], [2.37, 0.67, 23.22], [4.89, 4.86, 23.11], [4.05, 3.8, 23.73], [3.3, 7.85, 23.9], [4.65, 2.47, 23.47], [2.64, 6.54, 24.17], [3.8, 0.3, 25.18], [3.94, 4.04, 25.19], [0.16, 6.51, 24.55], [0.89, 2.17, 24.5], [3.49, 7.98, 43.74], [3.49, 4.17, 43.74], [2.59, 2.03, 42.91], [-0.11, 6.08, 42.76], [5.06, 4.19, 42.69], [5.05, 7.98, 42.69], [4.87, 2.02, 42.57], [2.4, 6.08, 42.74], [1.04, 0.27, 41.81], [1.04, 3.79, 41.81], [3.94, 7.75, 41.15], [3.94, 4.4, 41.15], [5.27, 2.03, 40.25], [1.88, 6.08, 40.15], [2.3, 4.07, 40.14], [2.3, 8.09, 40.14], [2.67, 2.03, 40.16], [5.21, 6.08, 39.97], [0.69, 0.29, 38.98], [0.69, 3.77, 38.98], [3.54, 7.82, 38.6], [3.55, 4.34, 38.6], [2.3, 2.03, 37.53], [-0.17, 6.08, 37.49], [5.19, 4.06, 37.45], [5.19, 0.01, 37.45], [4.78, 2.03, 37.41], [2.3, 6.08, 37.37], [1.06, 0.29, 36.3], [1.06, 3.77, 36.29], [3.95, 7.82, 35.96], [3.95, 4.34, 35.96], [5.19, 2.03, 34.88], [1.89, 6.08, 34.84], [2.3, 4.06, 34.8], [2.3, 0.01, 34.8], [2.71, 2.03, 34.76], [5.19, 6.08, 34.72], [0.66, 0.29, 33.65], [0.66, 3.77, 33.65], [3.54, 7.82, 33.31], [3.55, 4.34, 33.31], [2.3, 2.03, 32.23], [-0.17, 6.08, 32.2], [5.19, 4.06, 32.15], [5.19, 0.01, 32.16], [4.78, 2.03, 32.11], [2.3, 6.08, 32.08], [1.06, 0.28, 31.04], [1.06, 3.77, 31.04], [3.92, 7.82, 30.64], [3.93, 4.34, 30.63], [5.21, 2.05, 29.62], [1.92, 6.08, 29.53], [2.29, 4.07, 29.51], [2.29, 8.08, 29.51], [2.65, 2.03, 29.48], [5.15, 6.09, 29.4], [0.6, 0.21, 28.45], [0.6, 3.89, 28.47], [3.49, 7.83, 27.93], [3.5, 4.32, 27.93], [2.42, 2.0, 27.01], [5.51, 6.09, 26.9], [5.29, 4.0, 26.89], [5.26, 0.11, 26.91], [4.87, 2.04, 27.1], [2.22, 6.01, 26.79], [1.04, 0.24, 25.85], [1.15, 3.88, 25.91]], "largest_force_eV_per_A": 0.027}, "notes_on_the_results": {"warnings": ["In the slab of LaCrO₃, the elements' potentials have shifted from the bulk's by amounts that differ by 0.35 eV, and their mean places its edges.", "LaCrO₃'s bare levels, and so the dipole, are those of its partly filled plane, and may be far from a real surface's. So may the line-up, where the crystals hardly bond."]}, "run_times": ["structure search with the learned potential PET-MAD and D3 (140 atoms): 540 s on 16 vCPUs (AMD EPYC).", "r²SCAN+rVV10 potentials and edges of a bulk crystal in our DFT code, 2 runs (14 to 20 atoms): 7 to 41 s each on 16 vCPUs (AMD EPYC, Intel Xeon).", "HSE06 band edges of a bulk crystal in our DFT code, 2 runs (14 to 20 atoms): 23 to 24 s each on 16 vCPUs (AMD EPYC).", "r²SCAN+rVV10 relaxation of a slab in our DFT code, 6 runs (70 to 140 atoms): 87 to 3,647 s each on 16 vCPUs (AMD EPYC, Intel Xeon).", "r²SCAN+rVV10 single point of a slab in our DFT code, 5 runs (70 to 140 atoms): 62 to 579 s each on 16 vCPUs (AMD EPYC, Intel Xeon)."]}